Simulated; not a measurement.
{"series": "On ScF₃(100) at its sixfold site, one Sc atom takes 1 of a neutral base", "what_changes": "the ligand", "about": "These values are gathered from the members' own records, and the series may have further members that aren't given here. A pair of members is compared in the methods that have both. The methods disagree on it if two put it in opposite orders, each by more than any stated margin, and it's otherwise too close to tell if one is within that margin. Signs are counted likewise. A percentage is null where the mean size is within the margin. Agreement between methods doesn't show that they're right.", "quantities": [{"quantity": "the energy to take up the last ligand, in eV", "methods_and_checks": ["A model of a step in thermal atomic layer etching. Materials and reagents are varied systematically, so this pair needn't be a known or workable etch. Each value is the energy of its equation's right side less the left, so a large positive one is a very unfavourable step. What isn't in square brackets is a gas. Each gas is the one written molecule, though some would condense or form dimers, as those of Al and Ga do strongly. Plane-wave PAW DFT, with no zero-point terms. Learned potentials proposed the structures, r²SCAN+rVV10 converged them, and any other method is a single point on those. RPBE has no dispersion term, so can put a state that dispersion binds, as it does a large adsorbed molecule, far too high. This sort of step hasn't been checked against measurements on surfaces. With two or more ligands on the atom, one search alone can miss a far lower form. "], "members": [{"member": "CO", "note": "[surface] + CO → [Sc with 1 CO]. By a learned potential, the surface with 1 CO on its Sc atom is metastable by about 0.5 eV. Its own record lists a doubt.", "r²SCAN+rVV10": -0.37, "HSE06-D3(BJ)": -0.21, "rev-vdW-DF2": -0.24, "RPBE": 0.13, "ωB97M-V": -0.38}, {"member": "NH₃", "note": "[surface] + NH₃ → [Sc with 1 NH₃]. With 1 NH₃, 1 of the surface's own F has gone to a new site, and that state's energy includes this, on which the methods can differ much. By a learned potential, the surface with 1 NH₃ on its Sc atom is metastable by about 0.5 eV. Its own record lists a doubt.", "r²SCAN+rVV10": -1.33, "HSE06-D3(BJ)": -1.28, "rev-vdW-DF2": -1.2, "RPBE": -0.77, "ωB97M-V": -1.33}, {"member": "PMe₃", "note": "[surface] + PMe₃ → [Sc with 1 PMe₃]. With 1 PMe₃, 1 of the surface's own F has gone to a new site, and that state's energy includes this, on which the methods can differ much. PMe₃ is trimethylphosphine. By a learned potential, the surface with 1 PMe₃ on its Sc atom is metastable by about 0.6 eV. Its own record lists a doubt.", "r²SCAN+rVV10": -1.24, "HSE06-D3(BJ)": -1.32, "rev-vdW-DF2": -1.09, "RPBE": -0.46, "ωB97M-V": -1.19}, {"member": "TMEDA", "note": "[surface] + TMEDA → [Sc with 1 TMEDA]. With 1 TMEDA, 1 of the surface's own F has gone to a new site, and that state's energy includes this, on which the methods can differ much. TMEDA is tetramethylethylenediamine. Its own record lists a doubt.", "r²SCAN+rVV10": -2.63, "HSE06-D3(BJ)": -2.49, "rev-vdW-DF2": -2.22, "RPBE": -0.56, "ωB97M-V": -2.69}, {"member": "py", "note": "[surface] + pyridine → [Sc with 1 py]. With 1 py, 1 of the surface's own F has gone to a new site, and that state's energy includes this, on which the methods can differ much. py is pyridine. By a learned potential, the surface with 1 py on its Sc atom is metastable by about 0.5 eV. Its own record lists a doubt.", "r²SCAN+rVV10": -1.46, "HSE06-D3(BJ)": -1.37, "rev-vdW-DF2": -1.22, "RPBE": -0.18, "ωB97M-V": -1.48}], "agreement": {"margin": 0.03, "all methods but RPBE": {"on_each_member's_sign": {"agree": 5, "disagree": 0}, "on_each_pair's_order": {"agree": 8, "disagree": 1, "too_close_to_tell": 1}}, "all methods": {"on_each_member's_sign": {"agree": 4, "disagree": 1}, "on_each_pair's_order": {"agree": 6, "disagree": 4}}, "HSE06-D3(BJ) against r²SCAN+rVV10": {"on_each_member's_sign": {"agree": 5, "disagree": 0}, "on_each_pair's_order": {"agree": 9, "disagree": 1}, "mean_difference": 0.072, "mean_absolute_difference_as_percent_of_the_mean_size": 7.4, "mean_absolute_difference_in_changes_between_members_as_percent_of_their_mean_size": 12.0}, "rev-vdW-DF2 against r²SCAN+rVV10": {"on_each_member's_sign": {"agree": 5, "disagree": 0}, "on_each_pair's_order": {"agree": 9, "disagree": 0, "too_close_to_tell": 1}, "mean_difference": 0.212, "mean_absolute_difference_as_percent_of_the_mean_size": 15.1, "mean_absolute_difference_in_changes_between_members_as_percent_of_their_mean_size": 14.1}, "ωB97M-V against r²SCAN+rVV10": {"on_each_member's_sign": {"agree": 5, "disagree": 0}, "on_each_pair's_order": {"agree": 10, "disagree": 0}, "mean_difference": -0.008, "mean_absolute_difference_as_percent_of_the_mean_size": 2.0, "mean_absolute_difference_in_changes_between_members_as_percent_of_their_mean_size": 5.1}, "RPBE against r²SCAN+rVV10": {"on_each_member's_sign": {"agree": 4, "disagree": 1}, "on_each_pair's_order": {"agree": 7, "disagree": 3}, "mean_difference": 1.04, "mean_absolute_difference_as_percent_of_the_mean_size": 73.8, "mean_absolute_difference_in_changes_between_members_as_percent_of_their_mean_size": 81.4}}}, {"quantity": "the energy for the atom to leave with its ligands, in eV", "methods_and_checks": ["A model of a step in thermal atomic layer etching. Materials and reagents are varied systematically, so this pair needn't be a known or workable etch. Each value is the energy of its equation's right side less the left, so a large positive one is a very unfavourable step. What isn't in square brackets is a gas. Each gas is the one written molecule, though some would condense or form dimers, as those of Al and Ga do strongly. Plane-wave PAW DFT, with no zero-point terms. Learned potentials proposed the structures, r²SCAN+rVV10 converged them, and any other method is a single point on those. RPBE has no dispersion term, so can put a state that dispersion binds, as it does a large adsorbed molecule, far too high. This sort of step hasn't been checked against measurements on surfaces. With two or more ligands on the atom, one search alone can miss a far lower form. "], "members": [{"member": "CO", "note": "[Sc with 1 CO] → [vacancy] + ScF₃(CO). By a learned potential, the surface with 1 CO on its Sc atom is metastable by about 0.5 eV. Its own record lists a doubt.", "r²SCAN+rVV10": 4.32, "HSE06-D3(BJ)": 4.7, "rev-vdW-DF2": 4.0, "RPBE": 3.62, "ωB97M-V": 4.41}, {"member": "NH₃", "note": "[Sc with 1 NH₃] → [vacancy] + ScF₃(NH₃). With 1 NH₃, 1 of the surface's own F has gone to a new site, and that state's energy includes this, on which the methods can differ much. By a learned potential, the surface with 1 NH₃ on its Sc atom is metastable by about 0.5 eV. Its own record lists a doubt.", "r²SCAN+rVV10": 4.39, "HSE06-D3(BJ)": 4.88, "rev-vdW-DF2": 4.12, "RPBE": 3.75, "ωB97M-V": 4.43}, {"member": "PMe₃", "note": "[Sc with 1 PMe₃] → [vacancy] + ScF₃(PMe₃). With 1 PMe₃, 1 of the surface's own F has gone to a new site, and that state's energy includes this, on which the methods can differ much. By a learned potential, the surface with 1 PMe₃ on its Sc atom is metastable by about 0.6 eV. Its own record lists a doubt.", "r²SCAN+rVV10": 4.44, "HSE06-D3(BJ)": 5.0, "rev-vdW-DF2": 4.15, "RPBE": 3.59, "ωB97M-V": 4.49}, {"member": "TMEDA", "note": "[Sc with 1 TMEDA] → [vacancy] + ScF₃(TMEDA). With 1 TMEDA, 1 of the surface's own F has gone to a new site, and that state's energy includes this, on which the methods can differ much. Its own record lists a doubt.", "r²SCAN+rVV10": 4.8, "HSE06-D3(BJ)": 5.31, "rev-vdW-DF2": 4.4, "RPBE": 3.26, "ωB97M-V": 4.91}, {"member": "py", "note": "[Sc with 1 py] → [vacancy] + ScF₃(py). With 1 py, 1 of the surface's own F has gone to a new site, and that state's energy includes this, on which the methods can differ much. By a learned potential, the surface with 1 py on its Sc atom is metastable by about 0.5 eV. Its own record lists a doubt.", "r²SCAN+rVV10": 4.42, "HSE06-D3(BJ)": 4.86, "rev-vdW-DF2": 4.03, "RPBE": 3.13, "ωB97M-V": 4.48}], "agreement": {"margin": 0.03, "all methods but RPBE": {"on_each_member's_sign": {"agree": 5, "disagree": 0}, "on_each_pair's_order": {"agree": 5, "disagree": 1, "too_close_to_tell": 4}}, "all methods": {"on_each_member's_sign": {"agree": 5, "disagree": 0}, "on_each_pair's_order": {"agree": 1, "disagree": 6, "too_close_to_tell": 3}}, "HSE06-D3(BJ) against r²SCAN+rVV10": {"on_each_member's_sign": {"agree": 5, "disagree": 0}, "on_each_pair's_order": {"agree": 8, "disagree": 0, "too_close_to_tell": 2}, "mean_difference": 0.476, "mean_absolute_difference_as_percent_of_the_mean_size": 10.6, "mean_absolute_difference_in_changes_between_members_as_percent_of_their_mean_size": 42.6}, "rev-vdW-DF2 against r²SCAN+rVV10": {"on_each_member's_sign": {"agree": 5, "disagree": 0}, "on_each_pair's_order": {"agree": 6, "disagree": 0, "too_close_to_tell": 4}, "mean_difference": -0.334, "mean_absolute_difference_as_percent_of_the_mean_size": 7.5, "mean_absolute_difference_in_changes_between_members_as_percent_of_their_mean_size": 35.6}, "ωB97M-V against r²SCAN+rVV10": {"on_each_member's_sign": {"agree": 5, "disagree": 0}, "on_each_pair's_order": {"agree": 7, "disagree": 0, "too_close_to_tell": 3}, "mean_difference": 0.07, "mean_absolute_difference_as_percent_of_the_mean_size": 1.6, "mean_absolute_difference_in_changes_between_members_as_percent_of_their_mean_size": 17.8}, "RPBE against r²SCAN+rVV10": {"on_each_member's_sign": {"agree": 5, "disagree": 0}, "on_each_pair's_order": {"agree": 2, "disagree": 5, "too_close_to_tell": 3}, "mean_difference": -1.0, "mean_absolute_difference_as_percent_of_the_mean_size": 22.4, "mean_absolute_difference_in_changes_between_members_as_percent_of_their_mean_size": 236.6}}}, {"quantity": "the energy of the whole removal from this site, in eV", "methods_and_checks": ["A model of a step in thermal atomic layer etching. Materials and reagents are varied systematically, so this pair needn't be a known or workable etch. Each value is the energy of its equation's right side less the left, so a large positive one is a very unfavourable step. What isn't in square brackets is a gas. Each gas is the one written molecule, though some would condense or form dimers, as those of Al and Ga do strongly. Plane-wave PAW DFT, with no zero-point terms. Learned potentials proposed the structures, r²SCAN+rVV10 converged them, and any other method is a single point on those. RPBE has no dispersion term, so can put a state that dispersion binds, as it does a large adsorbed molecule, far too high. This sort of step hasn't been checked against measurements on surfaces. With two or more ligands on the atom, one search alone can miss a far lower form. "], "members": [{"member": "CO", "note": "[surface] + CO → [vacancy] + ScF₃(CO). Its own record lists a doubt.", "r²SCAN+rVV10": 3.95, "HSE06-D3(BJ)": 4.49, "rev-vdW-DF2": 3.76, "RPBE": 3.75, "ωB97M-V": 4.03}, {"member": "NH₃", "note": "[surface] + NH₃ → [vacancy] + ScF₃(NH₃). Its own record lists a doubt.", "r²SCAN+rVV10": 3.06, "HSE06-D3(BJ)": 3.6, "rev-vdW-DF2": 2.92, "RPBE": 2.98, "ωB97M-V": 3.11}, {"member": "PMe₃", "note": "[surface] + PMe₃ → [vacancy] + ScF₃(PMe₃). Its own record lists a doubt.", "r²SCAN+rVV10": 3.2, "HSE06-D3(BJ)": 3.68, "rev-vdW-DF2": 3.06, "RPBE": 3.13, "ωB97M-V": 3.3}, {"member": "TMEDA", "note": "[surface] + TMEDA → [vacancy] + ScF₃(TMEDA). Its own record lists a doubt.", "r²SCAN+rVV10": 2.17, "HSE06-D3(BJ)": 2.82, "rev-vdW-DF2": 2.18, "RPBE": 2.7, "ωB97M-V": 2.22}, {"member": "py", "note": "[surface] + pyridine → [vacancy] + ScF₃(py). Its own record lists a doubt.", "r²SCAN+rVV10": 2.96, "HSE06-D3(BJ)": 3.49, "rev-vdW-DF2": 2.81, "RPBE": 2.95, "ωB97M-V": 3.0}], "agreement": {"margin": 0.03, "all methods but RPBE": {"on_each_member's_sign": {"agree": 5, "disagree": 0}, "on_each_pair's_order": {"agree": 10, "disagree": 0}}, "all methods": {"on_each_member's_sign": {"agree": 5, "disagree": 0}, "on_each_pair's_order": {"agree": 9, "disagree": 0, "too_close_to_tell": 1}}, "HSE06-D3(BJ) against r²SCAN+rVV10": {"on_each_member's_sign": {"agree": 5, "disagree": 0}, "on_each_pair's_order": {"agree": 10, "disagree": 0}, "mean_difference": 0.548, "mean_absolute_difference_as_percent_of_the_mean_size": 17.9, "mean_absolute_difference_in_changes_between_members_as_percent_of_their_mean_size": 9.2}, "rev-vdW-DF2 against r²SCAN+rVV10": {"on_each_member's_sign": {"agree": 5, "disagree": 0}, "on_each_pair's_order": {"agree": 10, "disagree": 0}, "mean_difference": -0.122, "mean_absolute_difference_as_percent_of_the_mean_size": 4.1, "mean_absolute_difference_in_changes_between_members_as_percent_of_their_mean_size": 10.8}, "ωB97M-V against r²SCAN+rVV10": {"on_each_member's_sign": {"agree": 5, "disagree": 0}, "on_each_pair's_order": {"agree": 10, "disagree": 0}, "mean_difference": 0.064, "mean_absolute_difference_as_percent_of_the_mean_size": 2.1, "mean_absolute_difference_in_changes_between_members_as_percent_of_their_mean_size": 3.9}, "RPBE against r²SCAN+rVV10": {"on_each_member's_sign": {"agree": 5, "disagree": 0}, "on_each_pair's_order": {"agree": 9, "disagree": 0, "too_close_to_tell": 1}, "mean_difference": 0.034, "mean_absolute_difference_as_percent_of_the_mean_size": 5.8, "mean_absolute_difference_in_changes_between_members_as_percent_of_their_mean_size": 40.3}}}, {"quantity": "the energy of the whole removal from the bulk crystal, in eV", "methods_and_checks": ["A model of a step in thermal atomic layer etching. Materials and reagents are varied systematically, so this pair needn't be a known or workable etch. Each value is the energy of its equation's right side less the left, so a large positive one is a very unfavourable step. What isn't in square brackets is a gas. Each gas is the one written molecule, though some would condense or form dimers, as those of Al and Ga do strongly. Plane-wave PAW DFT, with no zero-point terms. Learned potentials proposed the structures, r²SCAN+rVV10 converged them, and any other method is a single point on those. RPBE has no dispersion term, so can put a state that dispersion binds, as it does a large adsorbed molecule, far too high. This sort of step hasn't been checked against measurements on surfaces. With two or more ligands on the atom, one search alone can miss a far lower form. "], "members": [{"member": "CO", "note": "[Sc's share of the crystal] + CO → ScF₃(CO). Its own record lists a doubt.", "r²SCAN+rVV10": 3.14, "HSE06-D3(BJ)": 3.11, "rev-vdW-DF2": 2.68, "RPBE": 2.03, "ωB97M-V": 3.22}, {"member": "NH₃", "note": "[Sc's share of the crystal] + NH₃ → ScF₃(NH₃). Its own record lists a doubt.", "r²SCAN+rVV10": 2.25, "HSE06-D3(BJ)": 2.22, "rev-vdW-DF2": 1.84, "RPBE": 1.26, "ωB97M-V": 2.3}, {"member": "PMe₃", "note": "[Sc's share of the crystal] + PMe₃ → ScF₃(PMe₃). Its own record lists a doubt.", "r²SCAN+rVV10": 2.39, "HSE06-D3(BJ)": 2.31, "rev-vdW-DF2": 1.99, "RPBE": 1.41, "ωB97M-V": 2.49}, {"member": "TMEDA", "note": "[Sc's share of the crystal] + TMEDA → ScF₃(TMEDA). Its own record lists a doubt.", "r²SCAN+rVV10": 1.36, "HSE06-D3(BJ)": 1.44, "rev-vdW-DF2": 1.11, "RPBE": 0.98, "ωB97M-V": 1.41}, {"member": "py", "note": "[Sc's share of the crystal] + pyridine → ScF₃(py). Its own record lists a doubt.", "r²SCAN+rVV10": 2.15, "HSE06-D3(BJ)": 2.11, "rev-vdW-DF2": 1.73, "RPBE": 1.23, "ωB97M-V": 2.19}], "agreement": {"margin": 0.03, "all methods but RPBE": {"on_each_member's_sign": {"agree": 5, "disagree": 0}, "on_each_pair's_order": {"agree": 10, "disagree": 0}}, "all methods": {"on_each_member's_sign": {"agree": 5, "disagree": 0}, "on_each_pair's_order": {"agree": 9, "disagree": 0, "too_close_to_tell": 1}}, "HSE06-D3(BJ) against r²SCAN+rVV10": {"on_each_member's_sign": {"agree": 5, "disagree": 0}, "on_each_pair's_order": {"agree": 10, "disagree": 0}, "mean_difference": -0.02, "mean_absolute_difference_as_percent_of_the_mean_size": 2.3, "mean_absolute_difference_in_changes_between_members_as_percent_of_their_mean_size": 8.7}, "rev-vdW-DF2 against r²SCAN+rVV10": {"on_each_member's_sign": {"agree": 5, "disagree": 0}, "on_each_pair's_order": {"agree": 10, "disagree": 0}, "mean_difference": -0.388, "mean_absolute_difference_as_percent_of_the_mean_size": 17.2, "mean_absolute_difference_in_changes_between_members_as_percent_of_their_mean_size": 11.6}, "ωB97M-V against r²SCAN+rVV10": {"on_each_member's_sign": {"agree": 5, "disagree": 0}, "on_each_pair's_order": {"agree": 10, "disagree": 0}, "mean_difference": 0.064, "mean_absolute_difference_as_percent_of_the_mean_size": 2.8, "mean_absolute_difference_in_changes_between_members_as_percent_of_their_mean_size": 3.9}, "RPBE against r²SCAN+rVV10": {"on_each_member's_sign": {"agree": 5, "disagree": 0}, "on_each_pair's_order": {"agree": 9, "disagree": 0, "too_close_to_tell": 1}, "mean_difference": -0.876, "mean_absolute_difference_as_percent_of_the_mean_size": 38.8, "mean_absolute_difference_in_changes_between_members_as_percent_of_their_mean_size": 40.3}}}]}